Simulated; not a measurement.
{"material": "P4₂/mnm TiO₂(110) on I-42d CdSiAs₂(101)", "family": "junctions of semiconductors and insulators", "design": {"substrate": "CdSiAs2", "film": "TiO2", "fit": 1}, "method": "One abrupt interface between two stoichiometric slabs in vacuum, at 0 K, with the film strained to the substrate. Indices are on the axes of each space group's standard setting. Each crystal was relaxed beforehand in r²SCAN+rVV10 in VASP. The learned potential PET-MAD ranked its faces and endings, and with D3 chose the arrangement, and but for magnetic metals and some other magnets set the film's thinning and inner displacements and each slab's far face, which DFT holds as they are. r²SCAN+rVV10 in our DFT code (PAW, 480 eV, dipole correction) relaxed up to 6 Å on each side of the interface, and the same atoms of each slab alone, for up to three pairs of endings. The values are those of the pair with the highest work of separation less the cost of its two cuts, which is the potential's less what the bare slabs gain in DFT. Band edges are those of the unstrained bulk crystals in HSE06, plus any spin–orbit shift from r²SCAN in VASP, lined up by the atoms' potentials in each slab's middle, and followed to the interface along any field there.", "check_against_measurements": {"summary": "The valence offsets were compared with published measurements on 103 pairs, whatever face was measured, and the conduction offsets on 40, many of them derived from measured gaps. They were 0.91 and 0.93 eV off (root mean square). Half of the valence offsets were within 0.38 eV, but 19 missed by over 1 eV, and the worst by 3.9 eV. Sorted afterwards, those with a face that is said to be made neutral by a partly filled plane, or with a warning of a field, did no better than predicting no change, and those with a gap of over 6 eV were about 1.2 eV off. The work and the dipole are unchecked. About a fifth of the library was added after this comparison: most of its magnets, ordered alloys and semimetals, every crystal of over 24 atoms, and those with Pr, Nd or a noble gas.", "properties": {"valence offset": {"bar": "missed, with a mean error in a change of 0.92 eV, against a bar of 0.35 and 1.76 for predicting no change", "least_change_taken_as_resolved": "0.95 eV"}, "conduction offset": {"bar": "missed, with a mean error in a change of 0.70 eV, against a bar of 0.35 and 1.42 for predicting no change", "least_change_taken_as_resolved": "0.95 eV"}}}, "known_limit": "Our DFT code often warns that a k-mesh, which is shifted off Γ, lacks the crystal's symmetry. For 107 bulk crystals with that warning, the HSE06 gaps were within 0.1 eV of VASP's. Its effect on the slabs is untested.", "warnings": ["Nothing tests how far the two crystals would react in time, or whether this interface could be grown. Other faces, endings or oxygen contents can give very different values."], "caution": "Some of these results are doubtful; see the notes after them.", "substrate": {"formula": "CdSiAs2", "space_group": "I-42d", "lattice_lengths_A": [5.9, 5.9, 10.918], "face": "(101)", "cells_in_the_ending": 2, "outer_planes_before_relaxing": "Cd, As at 0.6 Å, Cd at 1.3 Å, As₂ at 2.2 Å", "on_the_relaxed_bare_face": "each element's outermost atom lies at a depth of 0.0 Å for As, 0.5 Å for Cd and 2.1 Å for Si", "hse06_gap_eV": 1.45, "r2scan_rvv10_gap_without_spin_orbit_coupling_eV": 1.13, "spin_orbit_coupling_included": true, "bare_ionisation_energy_eV": 5.1, "bare_electron_affinity_eV": 3.65}, "film": {"formula": "TiO2", "space_group": "P4_2/mnm", "lattice_lengths_A": [4.587, 4.587, 2.957], "face": "(110)", "cells_in_the_ending": 1, "outer_planes_before_relaxing": "O, Ti₂O₂ at 1.3 Å, O at 2.5 Å", "on_the_relaxed_bare_face": "each element's outermost atom lies at a depth of 0.0 Å for O and 1.1 Å for Ti", "note": "The lattice lengths are the unstrained crystal's, and the bare levels the strained film's.", "hse06_gap_eV": 3.37, "r2scan_rvv10_gap_without_spin_orbit_coupling_eV": 2.21, "spin_orbit_coupling_included": false, "bare_ionisation_energy_eV": 8.07, "bare_electron_affinity_eV": 4.7}, "fit": "4 cells of TiO₂(110) on 2 of CdSiAs₂(101), with [001] along [010], in 73.2 Å² and 224 atoms; the film is strained by −0.2% and −4.4% in the plane and +0.3% along its normal", "values": {"valence_offset_eV": -2.69, "conduction_offset_eV": -0.77, "work_of_separation_J_per_m2": 0.44, "shortest_distance_across_A": 2.31, "interface_dipole_eV": 0.27, "alignment": "staggered (type II), with the lower conduction edge in TiO₂ and the higher valence edge in CdSiAs₂"}, "standard_errors": {"valence_offset_eV": 0.2, "conduction_offset_eV": 0.2, "interface_dipole_eV": 0.2}, "definitions": {"valence_offset_eV": "The film's valence edge less the substrate's.", "conduction_offset_eV": "The film's conduction edge less the substrate's.", "work_of_separation_J_per_m2": "The energy to part the interface into two relaxed slabs, with the film still strained.", "shortest_distance_across_A": "The shortest distance between an atom of the substrate and one of the film.", "interface_dipole_eV": "How far joining raises the film's levels against the substrate's, from where a common vacuum level puts them.", "standard_errors": "Rough allowances for tied endings, a field in a slab, charge in r²SCAN's bands or a semimetal's gap on the k-mesh. They aren't statistical, and leave out the method's own error."}, "search": ["the learned potential PET-MAD, with D3's dispersion, relaxed 32 placings, and has a work of separation of 0.65 J/m² for this one", "CdSiAs₂(101) is made neutral by a partly filled outer plane, and ends, before relaxing and in 2 cells of its face, in Cd, As at 0.6 Å, Cd at 1.3 Å, As₂ at 2.2 Å", "TiO₂ ends, before relaxing and in one cell of its face, in O, Ti₂O₂ at 1.3 Å, O at 2.5 Å"], "other_endings": [], "bonding": "shortest distance across 2.31 Å (O–Cd, the film's atom first); contacts within 1.17 times their covalent radii and 0.7 Å of both atoms' shortest: O–Cd 2.7 per nm² at 2.31–2.39 Å, Ti–As 1.4 per nm² at 2.85 Å", "structure": {"cell_A": [[5.9, 0.0, 0.0], [0.0, 12.41, 0.0], [0.0, 0.0, 60.48]], "symbols": "Cd As Cd As As Si Si As As Si Si As As Cd Cd As As Cd Cd As As Si Si As As Si Si As As Cd Cd As As Cd Cd As As Si Si As As Si Si As As Cd Cd As As Cd Cd As As Si Si As As Si Si As As Cd Cd As As Cd Cd As As Si Si As As Si Si As As Cd As Cd O Ti Ti O O O O Ti Ti O O O O Ti Ti O O O O Ti Ti O O O O Ti Ti O O O O Ti Ti O O O O Ti Ti O O O O Ti Ti O O O O Ti Ti O O O O Ti Ti O O O O Ti Ti O O O O Ti Ti O O O O Ti Ti O O O O Ti Ti O O O O Ti Ti O O O O Ti Ti O O O O Ti Ti O O O O Ti Ti O O O O Ti Ti O O O O Ti Ti O O O O Ti Ti O O O O Ti Ti O O O O Ti Ti O O O O Ti Ti O O O", "substrate_atoms": 80, "positions_from_the_learned_potential_A": [[2.83, 5.12, 7.48], [0.9, 6.64, 7.0], [2.5, 8.33, 8.28], [1.25, 10.63, 8.57], [4.67, 3.94, 8.72], [2.62, 12.16, 9.65], [0.03, 5.95, 9.07], [4.63, 7.86, 9.77], [1.67, 1.82, 9.49], [5.86, 9.78, 10.37], [3.01, 3.57, 10.41], [4.48, 11.65, 10.89], [1.49, 5.36, 10.87], [0.1, 1.31, 11.62], [2.93, 7.39, 11.73], [1.22, 9.31, 12.33], [4.2, 3.09, 12.37], [2.95, 11.2, 12.99], [0.0, 4.99, 12.99], [1.48, 0.8, 13.85], [4.42, 7.01, 13.85], [2.95, 2.59, 14.29], [0.0, 8.8, 14.29], [4.66, 10.7, 14.94], [1.71, 4.5, 14.94], [0.0, 0.19, 15.59], [2.95, 6.4, 15.59], [4.42, 1.98, 16.03], [1.48, 8.19, 16.03], [0.0, 4.0, 16.89], [2.95, 10.2, 16.89], [1.24, 12.1, 17.53], [4.19, 5.9, 17.53], [2.95, 1.59, 18.18], [0.0, 7.8, 18.18], [1.48, 3.61, 19.04], [4.42, 9.81, 19.04], [2.95, 5.4, 19.48], [0.0, 11.6, 19.48], [4.66, 1.09, 20.13], [1.71, 7.3, 20.13], [0.0, 3.0, 20.78], [2.95, 9.2, 20.78], [4.42, 4.79, 21.22], [1.48, 10.99, 21.22], [0.0, 6.8, 22.08], [2.95, 0.6, 22.08], [1.24, 2.5, 22.73], [4.19, 8.7, 22.73], [2.95, 4.4, 23.37], [0.0, 10.6, 23.37], [1.48, 6.41, 24.23], [4.42, 0.21, 24.23], [2.95, 8.2, 24.67], [0.0, 2.0, 24.67], [4.66, 3.9, 25.32], [1.71, 10.1, 25.32], [0.0, 5.8, 25.97], [2.95, 12.01, 25.97], [4.42, 7.59, 26.41], [1.48, 1.38, 26.41], [0.0, 9.61, 27.27], [2.95, 3.4, 27.27], [1.25, 5.31, 27.86], [4.16, 11.5, 27.94], [3.04, 7.08, 28.68], [0.05, 0.95, 28.61], [1.55, 9.17, 29.37], [4.46, 2.98, 29.33], [2.92, 11.05, 29.94], [0.04, 4.78, 29.8], [4.64, 6.56, 30.76], [1.64, 0.49, 30.64], [5.59, 8.65, 30.6], [2.97, 2.45, 31.11], [4.22, 10.17, 31.7], [1.78, 4.49, 31.36], [5.57, 12.36, 32.46], [4.02, 1.98, 33.11], [5.78, 3.81, 32.95], [3.4, 8.38, 53.48], [3.39, 5.28, 51.9], [4.89, 8.38, 52.41], [4.87, 6.45, 52.27], [4.87, 4.11, 52.28], [3.38, 8.39, 50.89], [3.39, 5.28, 50.13], [3.39, 8.38, 49.06], [4.86, 5.28, 48.75], [4.86, 3.41, 48.92], [4.86, 7.14, 48.92], [3.39, 5.28, 47.58], [3.39, 8.38, 46.9], [3.39, 5.28, 45.61], [4.86, 8.38, 45.61], [4.86, 6.49, 45.62], [4.86, 4.07, 45.61], [3.39, 8.38, 44.33], [3.39, 5.28, 43.65], [3.39, 8.38, 42.36], [4.86, 5.28, 42.36], [4.86, 3.39, 42.36], [4.86, 7.17, 42.36], [3.39, 5.28, 41.08], [3.39, 8.38, 40.39], [3.38, 5.26, 39.07], [4.86, 8.39, 39.24], [4.84, 6.52, 39.06], [4.88, 4.05, 39.08], [3.38, 8.43, 37.84], [3.37, 5.22, 37.13], [3.38, 8.5, 36.06], [4.73, 5.28, 35.77], [4.94, 3.35, 35.79], [4.79, 7.2, 35.73], [3.37, 5.2, 34.57], [3.4, 2.17, 53.48], [3.39, 11.48, 51.9], [4.89, 2.18, 52.41], [4.87, 0.25, 52.27], [4.87, 10.31, 52.28], [3.38, 2.18, 50.89], [3.39, 11.48, 50.13], [3.39, 2.18, 49.06], [4.86, 11.48, 48.75], [4.86, 9.62, 48.92], [4.86, 0.94, 48.92], [3.39, 11.48, 47.58], [3.39, 2.18, 46.9], [3.39, 11.48, 45.61], [4.86, 2.18, 45.61], [4.86, 0.29, 45.62], [4.86, 10.27, 45.61], [3.39, 2.18, 44.33], [3.39, 11.49, 43.65], [3.39, 2.18, 42.36], [4.86, 11.49, 42.36], [4.86, 9.6, 42.36], [4.86, 0.96, 42.36], [3.39, 11.48, 41.08], [3.39, 2.18, 40.39], [3.38, 11.47, 39.07], [4.85, 2.18, 39.22], [4.84, 0.31, 39.04], [4.88, 10.25, 39.1], [3.38, 2.23, 37.83], [3.4, 11.34, 37.11], [3.38, 2.26, 36.0], [4.72, 11.45, 35.75], [4.92, 9.53, 35.6], [4.82, 0.96, 35.83], [3.36, 11.48, 34.54], [0.45, 8.38, 53.48], [0.44, 5.28, 51.9], [1.94, 8.38, 52.41], [1.92, 6.45, 52.27], [1.92, 4.11, 52.28], [0.43, 8.39, 50.89], [0.44, 5.28, 50.13], [0.44, 8.38, 49.06], [1.91, 5.28, 48.75], [1.91, 3.41, 48.92], [1.91, 7.14, 48.92], [0.44, 5.28, 47.58], [0.44, 8.38, 46.9], [0.44, 5.28, 45.61], [1.91, 8.38, 45.61], [1.91, 6.49, 45.62], [1.91, 4.07, 45.61], [0.44, 8.38, 44.33], [0.44, 5.28, 43.65], [0.44, 8.38, 42.36], [1.91, 5.28, 42.36], [1.91, 3.39, 42.36], [1.91, 7.17, 42.36], [0.44, 5.28, 41.08], [0.44, 8.38, 40.39], [0.43, 5.3, 38.99], [1.91, 8.38, 39.23], [1.93, 6.52, 39.08], [1.89, 4.06, 39.1], [0.44, 8.38, 37.84], [0.45, 5.34, 37.12], [0.43, 8.27, 36.06], [1.84, 5.27, 35.63], [1.82, 3.32, 35.67], [1.97, 7.2, 35.72], [0.37, 5.3, 34.54], [0.45, 2.17, 53.48], [0.44, 11.48, 51.9], [1.94, 2.18, 52.41], [1.92, 0.25, 52.27], [1.92, 10.31, 52.28], [0.43, 2.18, 50.89], [0.44, 11.48, 50.13], [0.44, 2.18, 49.06], [1.91, 11.48, 48.75], [1.91, 9.62, 48.92], [1.91, 0.94, 48.92], [0.44, 11.48, 47.58], [0.44, 2.18, 46.9], [0.44, 11.48, 45.61], [1.91, 2.18, 45.61], [1.91, 0.29, 45.62], [1.91, 10.27, 45.61], [0.44, 2.18, 44.33], [0.44, 11.49, 43.65], [0.44, 2.18, 42.36], [1.91, 11.49, 42.36], [1.91, 9.6, 42.36], [1.91, 0.96, 42.36], [0.44, 11.48, 41.08], [0.44, 2.18, 40.39], [0.44, 11.5, 38.95], [1.92, 2.18, 39.22], [1.93, 0.3, 39.04], [1.9, 10.25, 39.1], [0.44, 2.17, 37.89], [0.44, 11.45, 37.09], [0.43, 2.05, 36.13], [1.82, 11.47, 35.55], [1.84, 9.53, 35.61], [1.95, 0.96, 35.82], [0.38, 11.58, 34.47]], "relaxed_positions_A": [[2.83, 5.12, 7.48], [0.9, 6.64, 7.0], [2.5, 8.33, 8.28], [1.25, 10.63, 8.57], [4.67, 3.94, 8.72], [2.62, 12.16, 9.65], [0.03, 5.95, 9.07], [4.63, 7.86, 9.77], [1.67, 1.82, 9.49], [5.86, 9.78, 10.37], [3.01, 3.57, 10.41], [4.48, 11.65, 10.89], [1.49, 5.36, 10.87], [0.1, 1.31, 11.62], [2.93, 7.39, 11.73], [1.22, 9.31, 12.33], [4.2, 3.09, 12.37], [2.95, 11.2, 12.99], [0.0, 4.99, 12.99], [1.48, 0.8, 13.85], [4.42, 7.01, 13.85], [2.95, 2.59, 14.29], [0.0, 8.8, 14.29], [4.66, 10.7, 14.94], [1.71, 4.5, 14.94], [0.0, 0.19, 15.59], [2.95, 6.4, 15.59], [4.42, 1.98, 16.03], [1.48, 8.19, 16.03], [0.0, 4.0, 16.89], [2.95, 10.2, 16.89], [1.24, 12.1, 17.53], [4.19, 5.9, 17.53], [2.95, 1.59, 18.18], [0.0, 7.8, 18.18], [1.48, 3.61, 19.04], [4.42, 9.81, 19.04], [2.95, 5.4, 19.48], [0.0, 11.6, 19.48], [4.66, 1.09, 20.13], [1.71, 7.3, 20.13], [0.0, 3.0, 20.78], [2.95, 9.2, 20.78], [4.42, 4.79, 21.22], [1.48, 10.99, 21.22], [0.0, 6.8, 22.08], [2.95, 0.6, 22.08], [1.24, 2.5, 22.73], [4.19, 8.7, 22.73], [2.95, 4.4, 23.37], [0.0, 10.6, 23.37], [1.48, 6.41, 24.23], [4.42, 0.21, 24.23], [2.95, 8.2, 24.67], [0.0, 2.0, 24.67], [4.66, 3.9, 25.32], [1.71, 10.1, 25.32], [0.0, 5.8, 25.97], [2.95, 12.01, 25.97], [4.42, 7.59, 26.41], [1.48, 1.38, 26.41], [0.0, 9.61, 27.27], [2.95, 3.4, 27.27], [1.26, 5.33, 27.86], [4.17, 11.51, 27.94], [3.06, 7.1, 28.66], [0.05, 0.96, 28.59], [1.58, 9.19, 29.38], [4.48, 2.98, 29.36], [2.93, 11.07, 29.92], [0.06, 4.81, 29.8], [4.66, 6.58, 30.75], [1.66, 0.52, 30.63], [5.6, 8.67, 30.56], [2.96, 2.48, 31.12], [4.22, 10.16, 31.69], [1.8, 4.53, 31.38], [5.58, 12.35, 32.36], [4.01, 1.97, 33.15], [5.76, 3.78, 32.85], [3.39, 8.37, 53.49], [3.38, 5.27, 51.92], [4.87, 8.38, 52.43], [4.86, 6.45, 52.28], [4.85, 4.1, 52.29], [3.37, 8.38, 50.91], [3.37, 5.27, 50.14], [3.38, 8.38, 49.07], [4.85, 5.27, 48.76], [4.85, 3.41, 48.93], [4.85, 7.14, 48.93], [3.37, 5.27, 47.6], [3.37, 8.38, 46.91], [3.37, 5.27, 45.63], [4.85, 8.38, 45.63], [4.85, 6.49, 45.63], [4.85, 4.06, 45.63], [3.37, 8.38, 44.34], [3.37, 5.28, 43.66], [3.37, 8.38, 42.38], [4.85, 5.27, 42.38], [4.85, 3.38, 42.38], [4.85, 7.16, 42.38], [3.37, 5.27, 41.09], [3.37, 8.38, 40.41], [3.37, 5.27, 39.03], [4.85, 8.38, 39.23], [4.84, 6.52, 39.1], [4.85, 4.05, 39.09], [3.37, 8.4, 37.83], [3.34, 5.28, 37.14], [3.35, 8.43, 36.04], [4.75, 5.28, 35.72], [4.89, 3.36, 35.84], [4.81, 7.21, 35.71], [3.35, 5.22, 34.58], [3.39, 2.17, 53.49], [3.38, 11.48, 51.92], [4.87, 2.17, 52.43], [4.86, 0.24, 52.28], [4.85, 10.31, 52.29], [3.37, 2.17, 50.91], [3.37, 11.48, 50.14], [3.38, 2.17, 49.07], [4.85, 11.48, 48.76], [4.85, 9.61, 48.93], [4.85, 0.93, 48.93], [3.37, 11.48, 47.6], [3.37, 2.17, 46.91], [3.37, 11.48, 45.63], [4.85, 2.17, 45.63], [4.85, 0.28, 45.63], [4.85, 10.27, 45.63], [3.37, 2.17, 44.34], [3.37, 11.48, 43.66], [3.37, 2.17, 42.38], [4.85, 11.48, 42.38], [4.85, 9.59, 42.38], [4.85, 0.96, 42.38], [3.37, 11.48, 41.09], [3.37, 2.17, 40.41], [3.37, 11.47, 39.01], [4.85, 2.17, 39.22], [4.84, 0.3, 39.07], [4.85, 10.24, 39.11], [3.36, 2.2, 37.83], [3.37, 11.39, 37.12], [3.34, 2.21, 35.91], [4.75, 11.46, 35.69], [4.86, 9.53, 35.64], [4.84, 0.96, 35.85], [3.34, 11.49, 34.56], [0.44, 8.37, 53.49], [0.43, 5.27, 51.92], [1.92, 8.38, 52.43], [1.91, 6.45, 52.28], [1.9, 4.1, 52.29], [0.42, 8.38, 50.91], [0.42, 5.27, 50.14], [0.43, 8.38, 49.07], [1.9, 5.27, 48.76], [1.9, 3.41, 48.93], [1.9, 7.14, 48.93], [0.42, 5.27, 47.6], [0.42, 8.38, 46.91], [0.42, 5.27, 45.63], [1.9, 8.38, 45.63], [1.9, 6.49, 45.63], [1.9, 4.06, 45.63], [0.42, 8.38, 44.34], [0.42, 5.28, 43.66], [0.42, 8.38, 42.38], [1.9, 5.27, 42.38], [1.9, 3.38, 42.38], [1.9, 7.16, 42.38], [0.42, 5.27, 41.09], [0.42, 8.38, 40.41], [0.42, 5.28, 38.99], [1.9, 8.38, 39.22], [1.9, 6.52, 39.11], [1.89, 4.05, 39.12], [0.42, 8.38, 37.84], [0.44, 5.33, 37.14], [0.41, 8.33, 36.05], [1.83, 5.27, 35.63], [1.82, 3.34, 35.68], [1.91, 7.21, 35.67], [0.35, 5.26, 34.56], [0.44, 2.17, 53.49], [0.43, 11.48, 51.92], [1.92, 2.17, 52.43], [1.91, 0.24, 52.28], [1.9, 10.31, 52.29], [0.42, 2.17, 50.91], [0.42, 11.48, 50.14], [0.43, 2.17, 49.07], [1.9, 11.48, 48.76], [1.9, 9.61, 48.93], [1.9, 0.93, 48.93], [0.42, 11.48, 47.6], [0.42, 2.17, 46.91], [0.42, 11.48, 45.63], [1.9, 2.17, 45.63], [1.9, 0.28, 45.63], [1.9, 10.27, 45.63], [0.42, 2.17, 44.34], [0.42, 11.48, 43.66], [0.42, 2.17, 42.38], [1.9, 11.48, 42.38], [1.9, 9.59, 42.38], [1.9, 0.96, 42.38], [0.42, 11.48, 41.09], [0.42, 2.17, 40.41], [0.42, 11.48, 38.97], [1.94, 2.17, 39.18], [1.9, 0.29, 39.08], [1.89, 10.24, 39.12], [0.43, 2.18, 37.89], [0.43, 11.42, 37.11], [0.39, 2.11, 36.12], [1.82, 11.47, 35.59], [1.85, 9.54, 35.64], [1.89, 0.97, 35.79], [0.36, 11.55, 34.5]], "largest_force_eV_per_A": 0.056}, "notes_on_the_results": {"warnings": ["CdSiAs₂'s bare levels, and so the dipole, are those of its partly filled plane, and may be far from a real surface's. So may the line-up, where the crystals hardly bond.", "In the slab of TiO₂, the elements' potentials have shifted from the bulk's by amounts that differ by 0.40 eV, and their mean places its edges.", "In r²SCAN's narrower gaps the two crystals' bands overlap, so charge that passes between them may make the offsets too small."]}, "run_times": ["structure search with the learned potential PET-MAD and D3 (224 atoms): 715 s on 16 vCPUs (AMD EPYC).", "r²SCAN+rVV10 potentials and edges of a bulk crystal in our DFT code, 2 runs (6 to 8 atoms): 4 to 9 s each on 16 vCPUs (AMD EPYC, Intel Xeon).", "HSE06 band edges of a bulk crystal in our DFT code, 2 runs (6 to 8 atoms): 6 to 12 s each on 16 vCPUs (AMD EPYC).", "r²SCAN+rVV10 relaxation of a slab in our DFT code, 3 runs (80 to 224 atoms): 125 to 2,531 s each on 16 vCPUs (AMD EPYC, Intel Xeon).", "r²SCAN+rVV10 single point of a slab in our DFT code, 3 runs (80 to 224 atoms): 88 to 604 s each on 16 vCPUs (AMD EPYC)."]}